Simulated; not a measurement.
{"material": "amorphous Ge₂₁Si₉S₇₀", "family": "chalcogenide glasses", "design": {"Ge": 21, "As": 0, "Sb": 0, "Si": 9, "Ga": 0, "chalcogens": {"S": 100}}, "nominal_atomic_percent": {"Ge": 21, "Si": 9, "S": 70.0}, "method": "One small cell of this glass, which a learned potential quenched from the melt. r²SCAN-D3 in the DFT code relaxed the atoms without spin, in a cell whose volume the potential had set, and HSE06 was run on the result. A gap lies between a cell's highest filled and lowest empty levels at Γ. The gap without tail states leaves about four orbitals per hundred atoms out of each band. The formation energy is from the elements' crystals, with no correction. The quench is many orders of magnitude faster than any real melt's, and the glass has no hydrogen or pores, so a deposited film may be denser or lighter. This composition may crystallise or unmix when it is really melted. In tests r²SCAN-D3 lowered the potential's resting cells by 20 to 75 meV/atom, so the potential's structures are approximate.", "check_against_measurements": "None of these values has been checked against measurements.", "atoms_in_the_cell": {"Ge": 17, "S": 56, "Si": 7}, "shows_crystalline_order": false, "formation_energy_ev_per_atom": -0.356, "r2scan_gap_ev": 1.901, "r2scan_gap_without_tail_states_ev": 2.686, "hse06_gap_ev": 2.609, "hse06_gap_without_tail_states_ev": 3.45, "relaxation": {"converged": true, "steps": 10, "energy_change_ev": -1.045, "largest_force_left_ev_per_angstrom": 0.057}, "structure_from_the_learned_potential": {"cubic_cell_side_angstrom": 13.661, "positions_angstrom": {"Ge": [[10.319, 0.155, 3.395], [12.975, 13.083, 5.511], [8.027, 0.791, 12.137], [8.128, 11.957, 2.558], [8.98, 4.053, 13.185], [10.807, 12.291, 11.469], [5.86, 6.642, 0.898], [0.304, 10.552, 1.049], [2.886, 4.429, 4.904], [7.903, 6.98, 7.483], [8.946, 9.399, 9.882], [5.699, 12.77, 0.448], [5.377, 2.241, 5.666], [5.219, 12.531, 4.184], [5.32, 12.575, 10.683], [9.882, 3.489, 2.886], [1.621, 11.931, 3.999]], "S": [[7.45, 4.784, 7.715], [4.457, 11.712, 12.566], [8.101, 3.467, 1.497], [7.518, 12.99, 10.515], [12.581, 12.244, 8.7], [0.055, 5.93, 1.115], [5.977, 8.205, 7.57], [13.591, 13.659, 7.613], [5.169, 4.684, 0.058], [10.838, 0.073, 5.569], [12.917, 12.445, 0.422], [8.16, 0.498, 2.913], [10.809, 13.079, 9.349], [2.899, 5.221, 2.811], [2.178, 3.907, 9.015], [2.238, 11.058, 2.033], [12.768, 9.151, 2.313], [5.572, 7.097, 3.072], [11.235, 3.885, 13.279], [0.904, 4.887, 5.898], [13.547, 10.967, 5.065], [4.609, 7.908, 13.213], [11.234, 7.376, 13.389], [13.003, 12.371, 12.022], [7.419, 11.352, 0.543], [10.349, 11.67, 2.703], [5.321, 2.546, 7.912], [0.657, 0.298, 3.945], [4.811, 11.245, 8.907], [4.858, 5.798, 10.339], [4.211, 0.877, 10.455], [8.026, 7.086, 0.584], [9.903, 13.636, 13.045], [6.931, 9.114, 10.803], [11.387, 1.86, 2.426], [6.262, 1.154, 13.436], [8.407, 2.863, 11.377], [8.486, 6.712, 5.324], [6.725, 10.88, 3.926], [0.667, 9.08, 13.059], [1.925, 7.081, 8.725], [4.02, 1.039, 8.434], [4.077, 5.555, 6.412], [6.278, 0.211, 5.647], [4.618, 13.538, 2.29], [10.313, 10.086, 11.523], [3.319, 2.235, 4.774], [8.315, 6.092, 12.464], [10.715, 5.556, 2.734], [2.095, 5.704, 12.092], [6.379, 3.847, 4.43], [8.296, 10.718, 8.204], [9.545, 3.279, 5.128], [3.527, 7.137, 3.147], [3.44, 11.742, 5.309], [9.6, 7.482, 8.896]], "Si": [[13.074, 7.893, 0.625], [7.959, 4.655, 5.644], [6.429, 9.865, 8.864], [11.638, 5.582, 0.811], [2.747, 5.642, 10.085], [4.194, 6.004, 12.346], [2.237, 5.376, 7.476]]}}, "structure_relaxed_by_dft": {"cubic_cell_side_angstrom": 13.661, "positions_angstrom": {"Ge": [[10.335, 0.172, 3.529], [13.112, 13.143, 5.519], [8.113, 0.681, 12.073], [8.18, 11.952, 2.814], [9.054, 3.981, 13.276], [11.078, 12.37, 11.247], [5.641, 6.739, 0.894], [0.3, 10.665, 1.019], [2.686, 4.131, 4.944], [7.905, 7.008, 7.405], [9.228, 9.504, 9.617], [5.841, 12.69, 0.564], [5.318, 2.175, 5.929], [5.267, 12.504, 4.328], [5.345, 12.595, 10.689], [9.976, 3.518, 2.93], [1.646, 11.899, 3.973]], "S": [[7.702, 4.779, 7.764], [4.578, 11.754, 12.647], [8.175, 3.426, 1.587], [7.477, 13.172, 10.3], [12.607, 12.291, 8.497], [0.088, 6.102, 1.085], [6.021, 8.204, 7.672], [0.19, 13.65, 7.607], [4.895, 4.855, 13.628], [10.989, 0.122, 5.67], [13.119, 12.66, 0.323], [8.167, 0.484, 3.171], [10.946, 13.364, 9.251], [2.876, 4.539, 2.768], [2.042, 3.981, 9.027], [2.252, 10.983, 2.051], [12.748, 9.297, 2.292], [4.982, 7.04, 3.016], [11.305, 3.951, 13.27], [0.677, 4.585, 5.858], [13.631, 10.986, 5.154], [4.57, 8.107, 13.156], [11.12, 7.474, 13.458], [13.237, 12.536, 11.946], [7.423, 11.198, 0.855], [10.391, 11.69, 2.839], [5.283, 2.593, 8.124], [0.666, 0.269, 3.805], [4.847, 11.069, 9.096], [4.694, 6.028, 10.253], [3.907, 0.647, 10.391], [7.881, 6.965, 0.762], [9.922, 13.315, 12.918], [7.365, 9.222, 10.821], [11.415, 1.834, 2.486], [6.524, 1.031, 13.555], [8.533, 2.784, 11.444], [8.176, 6.715, 5.175], [6.821, 10.891, 4.264], [0.583, 9.249, 12.993], [1.745, 7.147, 8.485], [3.867, 1.028, 8.422], [3.801, 5.504, 6.265], [6.216, 0.146, 5.883], [4.742, 13.489, 2.378], [10.97, 10.121, 10.846], [3.238, 1.964, 5.154], [8.229, 6.008, 12.651], [10.926, 5.507, 2.792], [1.922, 6.027, 11.94], [6.212, 3.775, 4.634], [8.313, 10.805, 8.057], [9.585, 3.381, 5.141], [2.997, 6.588, 2.731], [3.419, 11.733, 5.324], [9.743, 7.561, 8.58]], "Si": [[13.007, 8.043, 0.592], [7.905, 4.638, 5.639], [6.594, 9.858, 8.936], [11.683, 5.665, 0.797], [2.587, 5.811, 9.947], [4.03, 6.257, 12.258], [1.977, 5.336, 7.374]]}}, "run_times": ["a learned potential's quench at 0.5 K/ps in LAMMPS, 4 melts to a run, 4 runs (400 atoms): 5,464 to 5,996 s each on 4 vCPUs (AMD EPYC).", "a learned potential's quench of 6 small cells in LAMMPS (80 atoms): 518 s on 4 vCPUs (AMD EPYC).", "r²SCAN-D3 relaxation, 6 runs (80 to 82 atoms): 58 to 284 s each on 16 vCPUs (AMD EPYC, Intel Xeon).", "r²SCAN-D3 single point, 6 runs (80 to 82 atoms): 7 to 21 s each on 16 vCPUs (AMD EPYC, Intel Xeon).", "HSE06 single point, 6 runs (80 to 82 atoms): 23 to 30 s each on 16 vCPUs (AMD EPYC, Intel Xeon)."]}